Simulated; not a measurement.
{"series": "Local modes of Si_i(+2) across hosts", "what_changes": "the host", "about": "These values are gathered from the members' own records, and the series may have further members that aren't given here. A pair of members is compared in the methods that have both. The methods disagree on it if two put it in opposite orders, each by more than any stated margin, and it's otherwise too close to tell if one is within that margin. Signs are counted likewise. A percentage is null where the mean size is within the margin. Agreement between methods doesn't show that they're right.", "quantities": [{"quantity": "the harmonic wavenumber of the highest local vibrational mode of the defect's light atoms and their neighbours, in cm⁻¹", "methods_and_checks": ["Plane-wave PAW DFT in VASP, by finite displacements, in cells of 64 to 224 sites. Each method relaxes the defect itself, on one fixed lattice. A mode counts as local only outside the host's phonon bands, so a defect with none may still vibrate faster than one whose mode lies in a gap between them. Another method's value is for the mode that is highest in r²SCAN, though it may not be that method's own highest. It's r²SCAN's value times their ratio, which may be from a smaller cell or fewer k-points. A small v is a vacancy. For modes of heavier atoms, r²SCAN passed a check against 45 measured lines in semiconductors, with none in an oxide. It found no mode for one. Its harmonic values of the rest were 2.0% off on average and 9% at worst, and its changes between defects in one host were 8% off, with the right sign in 269 of the 270 that were over 3%. HSE06 was about 2% off, and PBEsol and RPBE 3 to 4% too low."], "members": [{"member": "3C-SiC", "note": "In r²SCAN no such mode was found. Its spin is undecided."}, {"member": "4H-SiC", "note": "In r²SCAN no such mode was found."}, {"member": "SiGe, ordered as zinc blende (the real alloy is random)", "note": "In r²SCAN it lies 1% above the host's phonon bands. It's mostly a motion of the atoms about the light ones.", "r²SCAN": 420.0, "HSE06": 425.0, "PBEsol": 412.0, "RPBE": 419.0}, {"member": "silicon", "note": "In r²SCAN no such mode was found."}, {"member": "α-quartz SiO₂", "note": "In r²SCAN it lies in the gap between the host's phonon bands, from 861 to 1062 cm⁻¹. It's mostly a motion of the atoms about the light ones. The defect's other atoms may have a mode that lies higher, and above the bands.", "r²SCAN": 1028.0, "HSE06": 1041.0, "PBEsol": 995.0, "RPBE": 980.0}, {"member": "β-Si₃N₄", "note": "In r²SCAN no such mode was found."}], "agreement": {"margin": 10.0, "all methods": {"on_each_member's_sign": {"agree": 2, "disagree": 0}, "on_each_pair's_order": {"agree": 1, "disagree": 0}}, "HSE06 against r²SCAN": {"on_each_member's_sign": {"agree": 2, "disagree": 0}, "on_each_pair's_order": {"agree": 1, "disagree": 0}, "mean_difference": 9.0, "mean_absolute_difference_as_percent_of_the_mean_size": 1.2, "mean_absolute_difference_in_changes_between_members_as_percent_of_their_mean_size": 1.3}, "PBEsol against r²SCAN": {"on_each_member's_sign": {"agree": 2, "disagree": 0}, "on_each_pair's_order": {"agree": 1, "disagree": 0}, "mean_difference": -20.5, "mean_absolute_difference_as_percent_of_the_mean_size": 2.8, "mean_absolute_difference_in_changes_between_members_as_percent_of_their_mean_size": 4.1}, "RPBE against r²SCAN": {"on_each_member's_sign": {"agree": 2, "disagree": 0}, "on_each_pair's_order": {"agree": 1, "disagree": 0}, "mean_difference": -24.5, "mean_absolute_difference_as_percent_of_the_mean_size": 3.4, "mean_absolute_difference_in_changes_between_members_as_percent_of_their_mean_size": 7.7}}}]}